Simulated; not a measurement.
{"material": "I-42d CdGeAs₂(100) on P6₃/mmc MgMoN₂(10-12)", "family": "junctions of semiconductors and insulators", "design": {"substrate": "MgMoN2", "film": "CdGeAs2", "fit": 1}, "method": "One abrupt interface between two stoichiometric slabs in vacuum, at 0 K, with the film strained to the substrate. Indices are on the axes of each space group's standard setting. Each crystal was relaxed beforehand in r²SCAN+rVV10 in VASP. The learned potential PET-MAD ranked its faces and endings, and with D3 chose the arrangement, and but for magnetic metals and some other magnets set the film's thinning and inner displacements and each slab's far face, which DFT holds as they are. r²SCAN+rVV10 in our DFT code (PAW, 480 eV, dipole correction) relaxed up to 6 Å on each side of the interface, and the same atoms of each slab alone, for up to three pairs of endings. The values are those of the pair with the highest work of separation less the cost of its two cuts, which is the potential's less what the bare slabs gain in DFT. Band edges are those of the unstrained bulk crystals in HSE06, plus any spin–orbit shift from r²SCAN in VASP, lined up by the atoms' potentials in each slab's middle, and followed to the interface along any field there.", "check_against_measurements": {"summary": "The valence offsets were compared with published measurements on 103 pairs, whatever face was measured, and the conduction offsets on 40, many of them derived from measured gaps. They were 0.91 and 0.93 eV off (root mean square). Half of the valence offsets were within 0.38 eV, but 19 missed by over 1 eV, and the worst by 3.9 eV. Sorted afterwards, those with a face that is said to be made neutral by a partly filled plane, or with a warning of a field, did no better than predicting no change, and those with a gap of over 6 eV were about 1.2 eV off. The work and the dipole are unchecked. About a fifth of the library was added after this comparison: most of its magnets, ordered alloys and semimetals, every crystal of over 24 atoms, and those with Pr, Nd or a noble gas.", "properties": {"valence offset": {"bar": "missed, with a mean error in a change of 0.92 eV, against a bar of 0.35 and 1.76 for predicting no change", "least_change_taken_as_resolved": "0.95 eV"}, "conduction offset": {"bar": "missed, with a mean error in a change of 0.70 eV, against a bar of 0.35 and 1.42 for predicting no change", "least_change_taken_as_resolved": "0.95 eV"}}}, "warnings": ["Nothing tests how far the two crystals would react in time, or whether this interface could be grown. Other faces, endings or oxygen contents can give very different values."], "caution": "Some of these results are doubtful; see the notes after them.", "substrate": {"formula": "MgMoN2", "space_group": "P6_3/mmc", "lattice_lengths_A": [2.906, 2.906, 10.504], "face": "(10-12)", "cells_in_the_ending": 1, "outer_planes_before_relaxing": "N, MoN at 1.1 Å, Mg₂N at 1.4 Å, Mo at 1.7 Å", "on_the_relaxed_bare_face": "each element's outermost atom lies at a depth of 0.0 Å for N, 1.0 Å for Mo and 1.0 Å for Mg", "hse06_gap_eV": 1.28, "r2scan_rvv10_gap_without_spin_orbit_coupling_eV": 0.87, "spin_orbit_coupling_included": true, "bare_ionisation_energy_eV": 4.61, "bare_electron_affinity_eV": 3.33}, "film": {"formula": "CdGeAs2", "space_group": "I-42d", "lattice_lengths_A": [5.96, 5.96, 11.266], "face": "(100)", "cells_in_the_ending": 1, "outer_planes_before_relaxing": "As₂, Cd₂Ge₂ at 1.5 Å, As₃ at 2.9 Å (the cut goes through a plane of As₄, and leaves it partly filled, with As₂)", "on_the_relaxed_bare_face": "each element's outermost atom lies at a depth of 0.0 Å for As, 1.6 Å for Ge and 1.7 Å for Cd", "note": "The lattice lengths are the unstrained crystal's, and the bare levels the strained film's.", "hse06_gap_eV": 0.45, "r2scan_rvv10_gap_without_spin_orbit_coupling_eV": 0.15, "spin_orbit_coupling_included": true, "bare_ionisation_energy_eV": 4.95, "bare_electron_affinity_eV": 4.5}, "fit": "1 cell of CdGeAs₂(100) on 2 of MgMoN₂(10-12), with [010] along [1-210], in 67.7 Å² and 224 atoms; the film is strained by +3.4% and −2.5% in the plane and −0.3% along its normal", "values": {"valence_offset_eV": -0.18, "conduction_offset_eV": -1.0, "work_of_separation_J_per_m2": 1.6, "shortest_distance_across_A": 1.91, "interface_dipole_eV": 0.16, "alignment": "staggered (type II), with the lower conduction edge in CdGeAs₂ and the higher valence edge in MgMoN₂"}, "standard_errors": {"valence_offset_eV": 0.2, "conduction_offset_eV": 0.2, "interface_dipole_eV": 0.2}, "definitions": {"valence_offset_eV": "The film's valence edge less the substrate's.", "conduction_offset_eV": "The film's conduction edge less the substrate's.", "work_of_separation_J_per_m2": "The energy to part the interface into two relaxed slabs, with the film still strained.", "shortest_distance_across_A": "The shortest distance between an atom of the substrate and one of the film.", "interface_dipole_eV": "How far joining raises the film's levels against the substrate's, from where a common vacuum level puts them.", "standard_errors": "Rough allowances for tied endings, a field in a slab, charge in r²SCAN's bands or a semimetal's gap on the k-mesh. They aren't statistical, and leave out the method's own error."}, "search": ["the learned potential PET-MAD, with D3's dispersion, relaxed 32 placings of 2 pairs of endings, and has a work of separation of 1.46 J/m² for this one", "MgMoN₂ ends, before relaxing and in one cell of its face, in N, MoN at 1.1 Å, Mg₂N at 1.4 Å, Mo at 1.7 Å", "CdGeAs₂ ends, before relaxing and in one cell of its face, in As₂, Cd₂Ge₂ at 1.5 Å, As₃ at 2.9 Å (the cut goes through a plane of As₄, and leaves it partly filled, with As₂)"], "other_endings": ["in the same DFT with CdGeAs₂ ending in CdGe, As₃ at 1.4 Å, As at 1.7 Å, Cd₂Ge₂ at 3.0 Å (the cut goes through a plane of Cd₂Ge₂, and leaves it partly filled, with CdGe), which ranks 0.11 J/m² behind: valence offset −0.32 eV, conduction offset −1.15 eV, dipole −0.37 eV and work of separation 1.53 J/m², with a bare ionisation energy of 4.56 eV for CdGeAs₂ and Ge–N nearest across (its joined cell's furthest atom, of As, moved 2.49 Å; less sure, for charge in r²SCAN's own bands, states deep in a bare slab's gap, a rearranged joined cell, a rearranged bare slab and the start of a reaction or of mixing)"], "bonding": "shortest distance across 1.91 Å (As–N, the film's atom first); contacts within 1.17 times their covalent radii and 0.7 Å of both atoms' shortest: As–N 3.0 per nm² at 1.91–1.93 Å, Ge–N 3.0 per nm² at 1.92–2.00 Å, Ge–Mg 1.5 per nm² at 2.59 Å, As–Mo 3.0 per nm² at 2.60–2.71 Å, Ge–Mo 1.5 per nm² at 2.66 Å, As–Mg 1.5 per nm² at 2.76 Å", "structure": {"cell_A": [[5.813, 0.0, 0.0], [0.0, 11.648, 0.0], [0.0, 0.0, 60.48]], "symbols": "N Mo N Mg Mg N Mo N N Mo N Mg Mg N Mo N N Mo N Mg Mg N Mo N N Mo N Mg Mg N Mo N N Mo N Mg Mg N Mo N N Mo N Mg Mg N Mo N N Mo N Mg Mg N Mo N N Mo N Mg Mg N Mo N N Mo N Mg Mg N Mo N N Mo N Mg Mg N Mo N N Mo N Mg Mg N Mo N N Mo N Mg Mg N Mo N N Mo N Mg Mg N Mo N N Mo N Mg Mg N Mo N N Mo N Mg Mg N Mo N N Mo N Mg Mg N Mo N N Mo N Mg Mg N Mo N N Mo N Mg Mg N Mo N N Mo N Mg Mg N Mo N N Mo N Mg Mg N Mo N As As Cd Cd Ge Ge As As As As Cd Cd Ge Ge As As As As Cd Cd Ge Ge As As As As Cd Cd Ge Ge As As As As Cd Cd Ge Ge As As As As Cd Cd Ge Ge As As As As Cd Cd Ge Ge As As As As Cd Cd Ge Ge As As", "substrate_atoms": 160, "positions_from_the_learned_potential_A": [[1.45, 8.85, 6.8], [1.46, 10.31, 7.79], [5.81, 0.19, 7.78], [1.45, 1.77, 7.95], [5.81, 7.7, 7.86], [0.0, 3.38, 8.14], [1.46, 4.8, 8.56], [0.0, 9.61, 9.12], [1.46, 6.78, 9.27], [0.0, 11.52, 10.01], [1.46, 1.38, 10.14], [0.0, 2.89, 10.31], [1.45, 8.72, 10.33], [1.46, 4.5, 10.5], [0.0, 6.05, 10.67], [1.45, 10.71, 11.29], [0.0, 7.92, 11.65], [1.45, 0.94, 12.21], [0.0, 2.47, 12.4], [1.45, 4.03, 12.58], [0.0, 9.86, 12.58], [0.0, 5.6, 12.76], [1.45, 7.13, 12.96], [0.0, 0.14, 13.51], [1.45, 9.02, 13.91], [0.0, 2.03, 14.47], [1.45, 3.56, 14.67], [0.0, 5.12, 14.85], [1.45, 10.95, 14.85], [1.45, 6.69, 15.03], [0.0, 8.22, 15.23], [1.45, 1.23, 15.78], [-0.0, 10.11, 16.18], [1.45, 3.12, 16.74], [0.0, 4.64, 16.94], [1.45, 6.21, 17.12], [0.0, 0.39, 17.12], [-0.0, 7.78, 17.3], [1.45, 9.3, 17.49], [0.0, 2.31, 18.05], [1.45, 11.19, 18.45], [-0.0, 4.2, 19.01], [1.45, 5.73, 19.21], [0.0, 7.3, 19.39], [1.45, 1.47, 19.39], [1.45, 8.86, 19.57], [0.0, 10.39, 19.76], [1.45, 3.4, 20.32], [2.91, 0.63, 20.72], [1.45, 5.29, 21.28], [0.0, 6.82, 21.48], [1.45, 8.39, 21.66], [0.0, 2.56, 21.66], [2.91, 9.95, 21.84], [1.45, 11.48, 22.03], [0.0, 4.49, 22.59], [1.45, 1.72, 22.99], [2.91, 6.38, 23.55], [1.45, 7.91, 23.75], [0.0, 9.47, 23.93], [1.45, 3.65, 23.93], [1.45, 11.04, 24.09], [5.81, 0.92, 24.3], [1.45, 5.58, 24.86], [2.91, 2.8, 25.24], [1.45, 7.46, 25.81], [0.01, 9.0, 25.99], [1.45, 10.58, 26.18], [5.79, 4.73, 26.19], [2.91, 0.48, 26.35], [1.45, 1.99, 26.54], [5.79, 6.69, 27.14], [1.45, 3.86, 27.5], [2.92, 8.63, 28.0], [1.45, 10.12, 28.27], [0.01, 11.63, 28.51], [1.43, 5.8, 28.33], [1.48, 1.55, 28.59], [0.01, 3.01, 28.82], [2.9, 4.93, 29.75], [4.36, 8.85, 6.8], [4.36, 10.31, 7.79], [2.91, 0.19, 7.78], [4.36, 1.77, 7.95], [2.91, 7.7, 7.86], [2.91, 3.38, 8.14], [4.37, 4.8, 8.56], [2.91, 9.61, 9.12], [4.36, 6.78, 9.27], [2.91, 11.52, 10.01], [4.36, 1.38, 10.14], [2.91, 2.89, 10.31], [4.36, 8.72, 10.33], [4.36, 4.5, 10.5], [2.91, 6.05, 10.67], [4.36, 10.71, 11.29], [2.91, 7.92, 11.65], [4.36, 0.94, 12.21], [2.91, 2.47, 12.4], [4.36, 4.03, 12.58], [2.91, 9.86, 12.58], [2.91, 5.6, 12.76], [4.36, 7.13, 12.96], [2.91, 0.14, 13.51], [4.36, 9.02, 13.91], [2.91, 2.03, 14.47], [4.36, 3.56, 14.67], [2.91, 5.12, 14.85], [4.36, 10.95, 14.85], [4.36, 6.69, 15.03], [2.91, 8.22, 15.23], [4.36, 1.23, 15.78], [2.91, 10.11, 16.18], [4.36, 3.12, 16.74], [2.91, 4.64, 16.94], [4.36, 6.21, 17.12], [2.91, 0.39, 17.12], [2.91, 7.78, 17.3], [4.36, 9.3, 17.49], [2.91, 2.31, 18.05], [4.36, 11.19, 18.45], [2.91, 4.2, 19.01], [4.36, 5.73, 19.21], [2.91, 7.3, 19.39], [4.36, 1.47, 19.39], [4.36, 8.86, 19.57], [2.91, 10.39, 19.76], [4.36, 3.4, 20.32], [5.81, 0.63, 20.72], [4.36, 5.29, 21.28], [2.91, 6.82, 21.48], [4.36, 8.39, 21.66], [2.91, 2.56, 21.66], [5.81, 9.95, 21.84], [4.36, 11.48, 22.03], [2.91, 4.49, 22.59], [4.36, 1.72, 22.99], [5.81, 6.38, 23.55], [4.36, 7.91, 23.75], [2.91, 9.47, 23.93], [4.36, 3.65, 23.93], [4.36, 11.04, 24.09], [2.91, 0.92, 24.29], [4.36, 5.58, 24.86], [5.81, 2.8, 25.24], [4.36, 7.47, 25.82], [2.9, 9.0, 25.99], [4.36, 10.58, 26.17], [2.92, 4.73, 26.19], [5.81, 0.48, 26.36], [4.36, 1.99, 26.55], [2.91, 6.69, 27.14], [4.35, 3.87, 27.53], [5.79, 8.63, 28.0], [4.36, 10.02, 28.31], [2.9, 11.61, 28.47], [4.35, 5.95, 28.54], [4.34, 1.51, 28.62], [2.92, 3.02, 28.75], [5.8, 4.96, 29.78], [1.77, 0.38, 53.68], [3.6, 10.35, 53.46], [2.41, 2.29, 51.99], [0.54, 6.66, 51.85], [2.34, 8.66, 52.05], [5.72, 11.33, 52.1], [1.24, 10.13, 50.48], [4.02, 7.29, 50.81], [4.58, 1.46, 50.81], [1.37, 4.35, 50.66], [5.59, 8.53, 49.11], [2.96, 0.04, 49.24], [5.76, 2.88, 49.23], [2.88, 5.75, 49.27], [4.29, 4.3, 47.9], [1.24, 1.39, 47.74], [1.55, 7.21, 47.73], [4.3, 10.12, 47.57], [2.84, 2.85, 46.25], [5.75, 5.75, 46.25], [2.84, 8.67, 46.25], [5.75, 11.59, 46.25], [1.39, 10.13, 44.93], [4.14, 7.21, 44.77], [4.45, 1.39, 44.76], [1.39, 4.3, 44.6], [5.75, 8.68, 43.28], [2.84, 11.57, 43.28], [5.75, 2.84, 43.28], [2.84, 5.76, 43.28], [4.29, 4.3, 41.96], [1.24, 1.39, 41.8], [1.55, 7.21, 41.79], [4.3, 10.12, 41.63], [2.84, 2.85, 40.31], [5.75, 5.75, 40.31], [2.84, 8.67, 40.31], [5.75, 11.59, 40.31], [1.39, 10.13, 38.99], [4.14, 7.21, 38.83], [4.45, 1.39, 38.82], [1.39, 4.3, 38.66], [5.75, 8.68, 37.34], [2.84, 11.57, 37.34], [5.75, 2.84, 37.34], [2.84, 5.76, 37.34], [4.29, 4.3, 36.02], [1.24, 1.39, 35.86], [1.55, 7.21, 35.85], [4.3, 10.12, 35.68], [2.99, 2.81, 34.33], [5.61, 5.87, 34.33], [2.93, 8.58, 34.36], [5.76, 11.55, 34.42], [1.42, 10.12, 33.13], [3.79, 7.02, 32.76], [4.67, 1.33, 32.81], [1.22, 4.12, 32.82], [5.57, 8.58, 31.89], [2.5, 0.43, 31.81], [0.65, 2.22, 31.32], [1.51, 5.54, 30.91], [4.35, 4.22, 30.79], [1.52, 7.92, 30.04]], "relaxed_positions_A": [[1.45, 8.85, 6.8], [1.46, 10.31, 7.79], [5.81, 0.19, 7.78], [1.45, 1.77, 7.95], [5.81, 7.7, 7.86], [0.0, 3.38, 8.14], [1.46, 4.8, 8.56], [0.0, 9.61, 9.12], [1.46, 6.78, 9.27], [0.0, 11.52, 10.01], [1.46, 1.38, 10.14], [0.0, 2.89, 10.31], [1.45, 8.72, 10.33], [1.46, 4.5, 10.5], [0.0, 6.05, 10.67], [1.45, 10.71, 11.29], [0.0, 7.92, 11.65], [1.45, 0.94, 12.21], [0.0, 2.47, 12.4], [1.45, 4.03, 12.58], [0.0, 9.86, 12.58], [0.0, 5.6, 12.76], [1.45, 7.13, 12.96], [0.0, 0.14, 13.51], [1.45, 9.02, 13.91], [0.0, 2.03, 14.47], [1.45, 3.56, 14.67], [0.0, 5.12, 14.85], [1.45, 10.95, 14.85], [1.45, 6.69, 15.03], [0.0, 8.22, 15.23], [1.45, 1.23, 15.78], [0.0, 10.11, 16.18], [1.45, 3.12, 16.74], [0.0, 4.64, 16.94], [1.45, 6.21, 17.12], [0.0, 0.39, 17.12], [0.0, 7.78, 17.3], [1.45, 9.3, 17.49], [0.0, 2.31, 18.05], [1.45, 11.19, 18.45], [0.0, 4.2, 19.01], [1.45, 5.73, 19.21], [0.0, 7.3, 19.39], [1.45, 1.47, 19.39], [1.45, 8.86, 19.57], [0.0, 10.39, 19.76], [1.45, 3.4, 20.32], [2.91, 0.63, 20.72], [1.45, 5.29, 21.28], [0.0, 6.82, 21.48], [1.45, 8.39, 21.66], [0.0, 2.56, 21.66], [2.91, 9.95, 21.84], [1.45, 11.48, 22.03], [0.0, 4.49, 22.59], [1.45, 1.72, 22.99], [2.91, 6.38, 23.55], [1.45, 7.91, 23.75], [0.0, 9.47, 23.93], [1.45, 3.65, 23.93], [1.45, 11.04, 24.1], [5.81, 0.92, 24.3], [1.45, 5.58, 24.87], [2.91, 2.81, 25.26], [1.45, 7.47, 25.82], [0.0, 9.0, 26.0], [1.45, 10.59, 26.21], [5.78, 4.72, 26.22], [2.91, 0.48, 26.36], [1.45, 1.99, 26.55], [5.79, 6.7, 27.15], [1.45, 3.87, 27.54], [2.97, 8.64, 28.01], [1.44, 10.11, 28.3], [0.0, 11.64, 28.56], [1.44, 5.8, 28.36], [1.46, 1.53, 28.56], [0.01, 3.02, 28.84], [2.91, 4.95, 29.78], [4.36, 8.85, 6.8], [4.36, 10.31, 7.79], [2.91, 0.19, 7.78], [4.36, 1.77, 7.95], [2.91, 7.7, 7.86], [2.91, 3.38, 8.14], [4.37, 4.8, 8.56], [2.91, 9.61, 9.12], [4.36, 6.78, 9.27], [2.91, 11.52, 10.01], [4.36, 1.38, 10.14], [2.91, 2.89, 10.31], [4.36, 8.72, 10.33], [4.36, 4.5, 10.5], [2.91, 6.05, 10.67], [4.36, 10.71, 11.29], [2.91, 7.92, 11.65], [4.36, 0.94, 12.21], [2.91, 2.47, 12.4], [4.36, 4.03, 12.58], [2.91, 9.86, 12.58], [2.91, 5.6, 12.76], [4.36, 7.13, 12.96], [2.91, 0.14, 13.51], [4.36, 9.02, 13.91], [2.91, 2.03, 14.47], [4.36, 3.56, 14.67], [2.91, 5.12, 14.85], [4.36, 10.95, 14.85], [4.36, 6.69, 15.03], [2.91, 8.22, 15.23], [4.36, 1.23, 15.78], [2.91, 10.11, 16.18], [4.36, 3.12, 16.74], [2.91, 4.64, 16.94], [4.36, 6.21, 17.12], [2.91, 0.39, 17.12], [2.91, 7.78, 17.3], [4.36, 9.3, 17.49], [2.91, 2.31, 18.05], [4.36, 11.19, 18.45], [2.91, 4.2, 19.01], [4.36, 5.73, 19.21], [2.91, 7.3, 19.39], [4.36, 1.47, 19.39], [4.36, 8.86, 19.57], [2.91, 10.39, 19.76], [4.36, 3.4, 20.32], [5.81, 0.63, 20.72], [4.36, 5.29, 21.28], [2.91, 6.82, 21.48], [4.36, 8.39, 21.66], [2.91, 2.56, 21.66], [5.81, 9.95, 21.84], [4.36, 11.48, 22.03], [2.91, 4.49, 22.59], [4.36, 1.72, 22.99], [5.81, 6.38, 23.55], [4.36, 7.91, 23.75], [2.91, 9.47, 23.93], [4.36, 3.65, 23.93], [4.36, 11.04, 24.1], [2.91, 0.92, 24.3], [4.36, 5.58, 24.86], [5.8, 2.81, 25.26], [4.36, 7.46, 25.82], [2.9, 9.0, 26.0], [4.36, 10.6, 26.18], [2.92, 4.73, 26.21], [5.8, 0.48, 26.36], [4.36, 1.99, 26.58], [2.92, 6.7, 27.15], [4.33, 3.87, 27.57], [5.76, 8.64, 28.01], [4.36, 10.07, 28.31], [2.89, 11.62, 28.52], [4.35, 6.0, 28.59], [4.34, 1.52, 28.64], [2.88, 2.99, 28.82], [5.8, 4.99, 29.8], [1.82, 0.42, 53.69], [3.66, 10.39, 53.47], [2.47, 2.33, 52.0], [0.6, 6.7, 51.86], [2.4, 8.7, 52.06], [5.78, 11.37, 52.11], [1.29, 10.17, 50.49], [4.08, 7.33, 50.81], [4.64, 1.5, 50.82], [1.43, 4.39, 50.67], [5.64, 8.57, 49.12], [3.02, 0.08, 49.25], [5.82, 2.92, 49.24], [2.94, 5.79, 49.28], [4.35, 4.34, 47.91], [1.3, 1.43, 47.75], [1.6, 7.25, 47.74], [4.35, 10.16, 47.57], [2.9, 2.89, 46.26], [5.81, 5.79, 46.26], [2.9, 8.71, 46.26], [5.81, 11.63, 46.26], [1.44, 10.17, 44.94], [4.2, 7.25, 44.78], [4.51, 1.43, 44.77], [1.45, 4.34, 44.6], [5.81, 8.72, 43.29], [2.9, 11.61, 43.29], [5.81, 2.88, 43.28], [2.9, 5.8, 43.29], [4.35, 4.34, 41.97], [1.3, 1.43, 41.81], [1.6, 7.25, 41.8], [4.35, 10.16, 41.63], [2.9, 2.89, 40.32], [5.81, 5.79, 40.32], [2.9, 8.71, 40.31], [5.81, 11.63, 40.32], [1.44, 10.17, 39.0], [4.2, 7.25, 38.84], [4.51, 1.43, 38.83], [1.45, 4.34, 38.66], [5.81, 8.72, 37.35], [2.9, 11.61, 37.35], [5.81, 2.88, 37.34], [2.9, 5.8, 37.35], [4.35, 4.34, 36.03], [1.3, 1.43, 35.87], [1.6, 7.25, 35.86], [4.35, 10.16, 35.69], [3.07, 2.82, 34.31], [5.65, 5.94, 34.35], [2.98, 8.64, 34.38], [5.83, 11.58, 34.44], [1.48, 10.15, 33.13], [3.82, 7.06, 32.78], [4.79, 1.33, 32.78], [1.26, 4.17, 32.86], [5.54, 8.68, 31.89], [2.59, 0.48, 31.84], [0.76, 2.31, 31.29], [1.52, 5.58, 30.94], [4.37, 4.24, 30.82], [1.56, 7.95, 30.08]], "largest_force_eV_per_A": 0.034}, "notes_on_the_results": {"known_limit": "Our DFT code often warns that a k-mesh, which is shifted off Γ, lacks the crystal's symmetry. For 107 bulk crystals with that warning, the HSE06 gaps were within 0.1 eV of VASP's. Its effect on the slabs is untested. ", "warnings": ["Alone, the slab of MgMoN₂ has states deep in its gap, as a face that isn't fully reconstructed does. Its bare levels, the dipole and the work may therefore be far from a real surface's, and so may the line-up where the crystals hardly bond.", "CdGeAs₂'s bare levels, and so the dipole, are those of its partly filled plane, and may be far from a real surface's. So may the line-up, where the crystals hardly bond.", "In r²SCAN's narrower gaps the two crystals' bands overlap, so charge that passes between them may make the offsets too small.", "The joined cell has rearranged, moving an atom of Ge in CdGeAs₂ by 1.5 Å, and another search could end elsewhere."]}, "run_times": ["structure search with the learned potential PET-MAD and D3 (224 atoms): 552 s on 16 vCPUs (AMD EPYC).", "r²SCAN+rVV10 potentials and edges of a bulk crystal in our DFT code, 2 runs (8 atoms): 4 to 8 s each on 16 vCPUs (AMD EPYC).", "HSE06 band edges of a bulk crystal in our DFT code, 2 runs (8 atoms): 5 to 21 s each on 16 vCPUs (AMD EPYC).", "r²SCAN+rVV10 relaxation of a slab in our DFT code, 5 runs (64 to 224 atoms): 180 to 3,636 s each on 16 vCPUs (Intel Xeon).", "r²SCAN+rVV10 single point of a slab in our DFT code, 5 runs (64 to 224 atoms): 58 to 610 s each on 16 vCPUs (Intel Xeon)."]}